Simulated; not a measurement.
{"subject": "Diffusion of O along the (11-24)[1-100] symmetric tilt boundary of Ru (hcp)", "series": ["Solutes and the host's own atoms diffusing along the (11-24)[1-100] symmetric tilt boundary of Ru (hcp), in which the moving element changes", "Diffusion of O along grain boundaries of Ru (hcp), in which the boundary changes", "Diffusion of O along the (11-24)[1-100] symmetric tilt boundary of metals, in which the host changes"], "method": "Plane-wave PAW r²SCAN, at a cutoff of 540 eV, with no spin–orbit coupling, zero-point energy, tunnelling or entropy. The periodic cell has 120 sites and one defect, 8.3 Å from its images. Its size is fixed, as are the atoms at its second boundary, 12.9 Å away. The perfect crystal's cell has 96 sites, and meshes that are about as dense. A learned potential proposed the defect's forms and the hops between them, some of several atoms at once, within about 4.5 Å of the boundary. An optimiser of ours then relaxed on r²SCAN's forces the forms that might be lowest, and the forms and saddles of the lowest routes, aiming at 0.03 eV/Å, on 6 k-points and with a Gaussian smearing of 0.25 eV. Those runs had no spin. Hops in which atoms pass from site to site in a ring round the cell were left out. Each relaxed hop was traced from end to end, in steps that move no atom by more than about 1 Å, so a short one may have no points but its ends and its top. No frequencies were calculated. Each energy is a single point on 34 k-points, with a search for lower electronic states, extrapolated from a smearing of 0.15 eV. There the program solves a few k-points and interpolates to the rest, and the search's trials take a coarser mesh. The other methods are such single points on r²SCAN's deciding structures, on 34 k-points, scaled to their own volume of Ru: PBEsol (510 eV, lengths × 0.9954) and RPBE (510 eV, lengths × 1.0116). Lengths, charges and moments are r²SCAN's. A route is a chain of hops that carries O on without end, at least partly along the named direction, and its migration barrier is its highest point over that defect's lowest form. Each activation energy counts from the lowest state in its own cell, so where the boundary binds the mover it can have a higher one than the crystal and still carry more. An activation energy adds the cost of forming that defect from the lowest state of O in the same cell, with the host's atoms taken from or given to the perfect crystal. O was made to travel only as an interstitial.", "known_errors": "In random cases without a gap, a second search, twice as hard and on another potential, changed the easiest direction's value by 0.03 eV on average (2% of the mean value), and by over 0.1 eV in 4 of 32, and the other direction's by 0.02 eV on average (1% of the mean value), and by over 0.1 eV in 3 of 32. In tests, mostly of metals' grain boundaries, a new search in a cell of about twice the area changed the easiest direction's value by 0.15 eV on average (8% of the mean value), and by over 0.1 eV in 7 of 12, and the other direction's by 0.13 eV on average (6% of the mean value), and by over 0.1 eV in 3 of 11. One ordered boundary or interface at 0 K isn't a real one, which is more disordered and has many routes.", "lab_check": "This sort missed its lab check, of activation energies in metals. Differences between guests in one metal were off by 0.41 eV, or 148% of their measured size. Differences between metals' self-diffusion were off by 0.50 eV, or 54% of their measured size. Most guests' measurements are of the triple product, which includes segregation, and were compared with the route's top over the guest in the perfect crystal. The median of three of our higher-energy boundaries stood for a polycrystal. Each was taken in its easiest direction, though a real polycrystal needs the harder ones too.", "clean_boundary": {"method": "r²SCAN", "crystal": "hcp", "disorientation_deg": 76.47, "energy_J_m2": 1.985, "excess_volume_A": 0.33, "work_of_separation_J_m2": 5.03, "roomiest_hole_radius_A": 2.19, "roomiest_hole_radius_in_the_bulk_A": 1.89, "repeat_in_coincidence_cells": 1, "found_by": "A search of 1,062 trials on interatomic potentials, ranked by the learned PET-MAD, varied the grains' slide, the boundary's number of atoms and its repeat, at the crystal's composition. r²SCAN relaxed the lowest candidates, and this is the lowest of those that ended soundly, or the simplest that ties with it."}, "in_the_perfect_crystal": [{"defect": "O on a site", "searched": {"PET-MAD": {"starts": 5, "forms": 1}, "r²SCAN": {"forms": 1}}, "forms": [{"form": "A", "O": {"neighbours_A": {"Ru": [1.97, 1.97, 1.97]}, "next_atom_beyond_those_A": 2.92, "Voronoi_volume_A3": 13.0, "from_the_nearest_Ru_site_A": 1.0, "Bader_charge_e": -0.89}, "over_the_lowest_form_eV": {"r²SCAN": 0.0}}], "lowest_form_over_the_lowest_state_of_O_here_eV": {"r²SCAN": 0.29, "PBEsol": 0.32, "RPBE": 0.17}}, {"defect": "O as an interstitial", "searched": {"PET-MAD": {"starts": 23, "forms": 2, "paths": 17}, "r²SCAN": {"forms": 2, "paths": 1, "further_tops_looked_at": 1}}, "forms": [{"form": "A", "O": {"neighbours_A": {"Ru": [1.87, 1.9, 1.91, 1.91]}, "next_atom_beyond_those_A": 2.8, "Voronoi_volume_A3": 9.8, "Bader_charge_e": -0.98}, "over_the_lowest_form_eV": {"r²SCAN": 0.0}}, {"form": "B", "O": {"neighbours_A": {"Ru": [1.97, 1.97, 1.97, 2.15, 2.15, 2.15]}, "next_atom_beyond_those_A": 3.27, "Voronoi_volume_A3": 8.8, "Bader_charge_e": -1.05}, "over_the_lowest_form_eV": {"r²SCAN": 0.46}}], "lowest_form_over_the_lowest_state_of_O_here_eV": {"r²SCAN": 0.0, "PBEsol": 0.0, "RPBE": 0.0}, "main_hops": [{"hop": 1, "between_forms": ["B", "B"], "atoms_that_move_A": [["O", 2.13]], "O_at_the_top": {"neighbours_A": {"Ru": [1.84, 1.84, 1.84]}, "next_atom_beyond_those_A": 2.68, "Voronoi_volume_A3": 9.6, "Bader_charge_e": -0.95}, "top_over_its_two_ends_eV": {"r²SCAN": [0.67, 0.67]}, "top_over_the_lowest_form_eV": {"r²SCAN": 1.13}}], "lowest_route_in_any_direction": {"hops_in_a_repeat": 2, "repeat_A": 4.26, "highest_hop": 1, "migration_barrier_eV": {"r²SCAN": 1.13, "PBEsol": 1.04, "RPBE": 0.99}}}], "at_the_boundary": [{"defect": "O on a site", "searched": {"PET-MAD": {"starts": 22, "forms": 11}, "r²SCAN": {"forms": 3}}, "forms": [{"form": "A", "O": {"height_A": 0.83, "neighbours_A": {"Ru": [1.95, 2.04, 2.14, 2.18]}, "next_atom_beyond_those_A": 2.7, "Voronoi_volume_A3": 12.6, "from_the_nearest_Ru_site_A": 1.04, "Bader_charge_e": -0.95}, "over_the_lowest_form_eV": {"r²SCAN": 0.0}}, {"form": "B", "O": {"height_A": 0.89, "neighbours_A": {"Ru": [2.0, 2.05, 2.08, 2.1]}, "next_atom_beyond_those_A": 3.02, "Voronoi_volume_A3": 13.1, "from_the_nearest_Ru_site_A": 0.97, "Bader_charge_e": -0.96}, "over_the_lowest_form_eV": {"r²SCAN": 0.15}}], "lowest_form_over_the_lowest_state_of_O_here_eV": {"r²SCAN": 0.54, "PBEsol": 0.56, "RPBE": 0.42}}, {"defect": "O as an interstitial", "searched": {"PET-MAD": {"starts": 65, "forms": 24, "paths": 290}, "r²SCAN": {"forms": 4, "paths": 7, "further_tops_looked_at": 9}}, "forms": [{"form": "A", "O": {"height_A": 0.0, "neighbours_A": {"Ru": [1.95, 2.07, 2.07, 2.15, 2.16]}, "next_atom_beyond_those_A": 3.03, "Voronoi_volume_A3": 10.8, "Bader_charge_e": -0.99}, "over_the_lowest_form_eV": {"r²SCAN": 0.0}}, {"form": "B", "O": {"height_A": 0.0, "neighbours_A": {"Ru": [2.02, 2.07, 2.07, 2.18, 2.18]}, "next_atom_beyond_those_A": 3.0, "Voronoi_volume_A3": 11.3, "Bader_charge_e": -1.01}, "over_the_lowest_form_eV": {"r²SCAN": 0.24}}], "lowest_form_over_the_lowest_state_of_O_here_eV": {"r²SCAN": 0.0, "PBEsol": 0.0, "RPBE": 0.0}, "main_hops": [{"hop": 1, "between_forms": ["A", "B"], "atoms_that_move_A": [["O", 1.6]], "O_at_the_top": {"height_A": 0.0, "neighbours_A": {"Ru": [1.97, 1.97, 2.02, 2.3]}, "next_atom_beyond_those_A": 2.63, "Voronoi_volume_A3": 10.9, "Bader_charge_e": -0.98}, "top_over_its_two_ends_eV": {"r²SCAN": [0.65, 0.4]}, "top_over_the_lowest_form_eV": {"r²SCAN": 0.65}}, {"hop": 2, "between_forms": ["A", "B"], "atoms_that_move_A": [["O", 2.99]], "O_at_the_top": {"height_A": 0.0, "neighbours_A": {"Ru": [1.86, 1.95, 1.95]}, "next_atom_beyond_those_A": 2.57, "Voronoi_volume_A3": 11.4, "Bader_charge_e": -0.99}, "top_over_its_two_ends_eV": {"r²SCAN": [1.3, 1.06]}, "top_over_the_lowest_form_eV": {"r²SCAN": 1.3}}, {"hop": 3, "between_forms": ["A", "B"], "atoms_that_move_A": [["O", 2.99]], "O_at_the_top": {"height_A": 0.01, "neighbours_A": {"Ru": [1.86, 1.94, 1.95]}, "next_atom_beyond_those_A": 2.57, "Voronoi_volume_A3": 11.4, "Bader_charge_e": -0.99}, "top_over_its_two_ends_eV": {"r²SCAN": [1.3, 1.06]}, "top_over_the_lowest_form_eV": {"r²SCAN": 1.3}}, {"hop": 4, "between_forms": ["B", "A"], "atoms_that_move_A": [["O", 3.23]], "O_at_the_top": {"height_A": 0.0, "neighbours_A": {"Ru": [1.83, 1.87, 1.87]}, "next_atom_beyond_those_A": 2.77, "Voronoi_volume_A3": 11.9, "Bader_charge_e": -0.94}, "top_over_its_two_ends_eV": {"r²SCAN": [1.09, 1.33]}, "top_over_the_lowest_form_eV": {"r²SCAN": 1.33}}], "lowest_route_along_[1-100]": {"hops_in_a_repeat": 2, "repeat_A": {"[1-100]": 4.68, "[22-4-3]": 0.0}, "highest_hop": 4, "migration_barrier_eV": {"r²SCAN": 1.33, "PBEsol": 1.37, "RPBE": 1.15}}, "lowest_route_along_[22-4-3]": {"hops_in_a_repeat": 4, "repeat_A": {"[1-100]": 0.0, "[22-4-3]": 6.89}, "highest_hop": 2, "migration_barrier_eV": {"r²SCAN": 1.3, "PBEsol": 1.37, "RPBE": 1.14}}}], "result": {"in the perfect crystal": {"carried_in_r²SCAN_by": "O as an interstitial", "activation_energy_eV": {"r²SCAN": 1.13, "PBEsol": 1.04, "RPBE": 0.99}}, "along [1-100]": {"carried_in_r²SCAN_by": "O as an interstitial", "activation_energy_eV": {"r²SCAN": 1.33, "PBEsol": 1.37, "RPBE": 1.15}}, "along [22-4-3]": {"carried_in_r²SCAN_by": "O as an interstitial", "activation_energy_eV": {"r²SCAN": 1.3, "PBEsol": 1.37, "RPBE": 1.14}}, "segregation_energy_eV_negative_if_bound": {"r²SCAN": -1.96, "PBEsol": -2.09, "RPBE": -1.82}, "easiest_top_over_the_lowest_state_in_the_perfect_crystal_eV": {"r²SCAN": -0.66, "PBEsol": -0.72, "RPBE": -0.68}, "easiest_direction_less_the_perfect_crystal_eV": {"r²SCAN": 0.17, "PBEsol": 0.33, "RPBE": 0.16}, "agreement": "The methods agree on the sign. In r²SCAN, PBEsol and RPBE the activation energy is higher along the boundary. They span 0.17 eV, or 52% of the largest.", "with_the_segregation_energy_counted": {"about": "That difference plus the segregation energy is the change in the activation energy of the flux of O, while it's dilute and in equilibrium with the perfect crystal. A strongly bound one soon fills its sites, and then gains less.", "easiest_direction_less_the_perfect_crystal_eV": {"r²SCAN": -1.79, "PBEsol": -1.76, "RPBE": -1.66}, "agreement": "The methods agree on the sign. In r²SCAN, PBEsol and RPBE that flux has a lower activation energy along the boundary. They span 0.13 eV, or 7% of the largest."}, "log10_rates": {"about": "The common logarithm of (kT/h) exp(−E/kT), per second, with that activation energy as E. The prefactor is assumed, and entropies and correlation are left out, so it may be off by a few powers of ten.", "at_100_C": {"easiest direction": {"r²SCAN": -4.7, "PBEsol": -5.6, "RPBE": -2.5, "spread": 3.1}, "perfect crystal": {"r²SCAN": -2.4, "PBEsol": -1.2, "RPBE": -0.5, "spread": 1.9}}, "at_400_C": {"easiest direction": {"r²SCAN": 3.4, "PBEsol": 2.9, "RPBE": 4.6, "spread": 1.7}, "perfect crystal": {"r²SCAN": 4.7, "PBEsol": 5.4, "RPBE": 5.7, "spread": 1.0}}}}, "structures": {"of": "O as an interstitial, at the boundary, relaxed in r²SCAN", "cell_A": [[4.6836, -6.8859, 0.0], [4.6836, 6.8859, 0.0], [0.0, 0.0, 25.7668]], "boundary_at_z_A": 12.88, "symbols": "Ru Ru Ru Ru Ru Ru Ru Ru Ru Ru Ru Ru Ru Ru Ru Ru Ru Ru Ru Ru Ru Ru Ru Ru Ru Ru Ru Ru Ru Ru Ru Ru Ru Ru Ru Ru Ru Ru Ru Ru Ru Ru Ru Ru Ru Ru Ru Ru Ru Ru Ru Ru Ru Ru Ru Ru Ru Ru Ru Ru Ru Ru Ru Ru Ru Ru Ru Ru Ru Ru Ru Ru Ru Ru Ru Ru Ru Ru Ru Ru Ru Ru Ru Ru Ru Ru Ru Ru Ru Ru Ru Ru Ru Ru Ru Ru Ru Ru Ru Ru Ru Ru Ru Ru Ru Ru Ru Ru Ru Ru Ru Ru Ru Ru Ru Ru Ru Ru Ru Ru O", "lowest_form_A": [[2.74, 0.72, 0.0], [4.29, 4.16, 0.0], [0.39, 1.71, 1.16], [1.95, 5.15, 1.16], [4.28, 6.17, 1.78], [2.75, 2.72, 1.78], [2.75, 2.72, 23.99], [4.28, 6.17, 23.99], [1.95, 5.15, 24.6], [0.39, 1.71, 24.6], [7.42, 0.72, 0.0], [8.97, 4.16, 0.0], [5.08, 1.71, 1.16], [6.63, 5.15, 1.16], [8.96, 6.17, 1.78], [7.43, 2.72, 1.78], [7.43, 2.72, 23.99], [8.96, 6.17, 23.99], [6.63, 5.15, 24.6], [5.08, 1.71, 24.6], [1.98, 0.39, 2.61], [0.36, 3.83, 2.61], [4.26, 1.45, 3.55], [2.77, 4.89, 3.55], [0.39, 5.95, 4.33], [1.95, 2.51, 4.32], [2.73, 0.12, 5.18], [4.3, 3.57, 5.18], [1.95, 4.64, 6.0], [0.4, 1.19, 6.0], [2.73, 2.24, 6.85], [4.29, 5.69, 6.85], [0.38, 3.32, 7.67], [1.95, 6.76, 7.67], [2.73, 4.36, 8.53], [4.29, 0.94, 8.51], [0.42, 5.44, 9.31], [1.92, 2.0, 9.32], [2.7, 6.5, 10.19], [4.32, 3.04, 10.25], [1.9, 4.08, 11.03], [0.41, 0.71, 11.07], [2.75, 1.68, 11.72], [4.35, 5.2, 11.68], [1.88, 6.42, 12.88], [0.34, 2.67, 12.88], [4.35, 5.21, 14.08], [2.75, 1.69, 14.04], [0.41, 0.72, 14.7], [1.91, 4.08, 14.74], [2.71, 6.51, 15.58], [4.32, 3.04, 15.52], [0.42, 5.44, 16.45], [1.92, 2.0, 16.45], [4.29, 0.94, 17.26], [2.73, 4.36, 17.24], [1.95, 6.76, 18.1], [0.38, 3.32, 18.1], [2.73, 2.25, 18.91], [4.29, 5.69, 18.92], [1.95, 4.64, 19.77], [0.4, 1.19, 19.77], [4.3, 3.57, 20.59], [2.73, 0.12, 20.59], [1.95, 2.51, 21.44], [0.39, 5.95, 21.44], [4.26, 1.45, 22.22], [2.77, 4.89, 22.22], [1.98, 0.39, 23.16], [0.36, 3.83, 23.15], [6.66, 0.39, 2.61], [5.04, 3.83, 2.61], [8.94, 1.45, 3.55], [7.45, 4.89, 3.55], [5.07, 5.95, 4.32], [6.64, 2.51, 4.33], [7.41, 0.12, 5.18], [8.98, 3.56, 5.18], [6.63, 4.64, 6.0], [5.08, 1.19, 5.99], [7.42, 2.24, 6.85], [8.97, 5.69, 6.86], [5.06, 3.31, 7.68], [6.64, 6.75, 7.67], [7.42, 4.37, 8.53], [8.98, 0.93, 8.52], [5.12, 5.42, 9.3], [6.6, 1.99, 9.3], [7.38, 6.49, 10.24], [9.01, 3.06, 10.23], [6.62, 4.15, 11.07], [5.09, 0.71, 11.06], [7.42, 1.74, 11.69], [8.95, 5.17, 11.72], [6.6, 6.15, 12.88], [5.13, 2.7, 12.88], [8.95, 5.17, 14.05], [7.42, 1.74, 14.08], [5.09, 0.71, 14.7], [6.62, 4.16, 14.7], [7.39, 6.49, 15.53], [9.01, 3.06, 15.53], [5.12, 5.42, 16.47], [6.6, 1.99, 16.47], [8.99, 0.93, 17.24], [7.42, 4.37, 17.24], [6.64, 6.75, 18.1], [5.06, 3.31, 18.09], [7.42, 2.24, 18.92], [8.98, 5.69, 18.91], [6.63, 4.64, 19.77], [5.08, 1.19, 19.77], [8.99, 3.56, 20.59], [7.41, 0.12, 20.59], [6.64, 2.51, 21.44], [5.07, 5.95, 21.44], [8.94, 1.45, 22.22], [7.46, 4.89, 22.22], [6.66, 0.39, 23.16], [5.04, 3.83, 23.16], [2.65, 4.63, 12.88]], "top_of_the_easiest_route_A": [[2.74, 0.72, 0.0], [4.29, 4.16, 0.0], [0.39, 1.71, 1.16], [1.95, 5.15, 1.16], [4.28, 6.17, 1.78], [2.75, 2.72, 1.78], [2.75, 2.72, 23.99], [4.28, 6.17, 23.99], [1.95, 5.15, 24.6], [0.39, 1.71, 24.6], [7.42, 0.72, 0.0], [8.97, 4.16, 0.0], [5.08, 1.71, 1.16], [6.63, 5.15, 1.16], [8.96, 6.17, 1.78], [7.43, 2.72, 1.78], [7.43, 2.72, 23.99], [8.96, 6.17, 23.99], [6.63, 5.15, 24.6], [5.08, 1.71, 24.6], [1.98, 0.39, 2.61], [0.36, 3.83, 2.61], [4.26, 1.45, 3.55], [2.77, 4.89, 3.55], [0.39, 5.95, 4.32], [1.95, 2.51, 4.32], [2.72, 0.12, 5.17], [4.3, 3.56, 5.17], [1.94, 4.64, 5.98], [0.4, 1.19, 5.98], [2.73, 2.24, 6.85], [4.29, 5.68, 6.84], [0.38, 3.31, 7.66], [1.96, 6.76, 7.65], [2.73, 4.37, 8.51], [4.29, 0.92, 8.51], [0.42, 5.44, 9.28], [1.92, 2.01, 9.32], [2.73, 6.5, 10.18], [4.31, 3.02, 10.25], [1.93, 4.11, 11.0], [0.39, 0.7, 11.09], [2.74, 1.7, 11.73], [4.32, 5.14, 11.68], [2.56, 6.5, 12.88], [0.37, 2.68, 12.88], [4.33, 5.14, 14.09], [2.74, 1.7, 14.04], [0.4, 0.7, 14.68], [1.94, 4.11, 14.76], [2.73, 6.5, 15.59], [4.31, 3.02, 15.52], [0.43, 5.45, 16.49], [1.92, 2.02, 16.44], [4.29, 0.92, 17.26], [2.73, 4.37, 17.26], [1.96, 6.76, 18.12], [0.39, 3.31, 18.11], [2.73, 2.24, 18.92], [4.29, 5.68, 18.92], [1.95, 4.64, 19.78], [0.4, 1.19, 19.78], [4.3, 3.56, 20.6], [2.72, 0.12, 20.6], [1.95, 2.51, 21.45], [0.39, 5.95, 21.45], [4.26, 1.44, 22.22], [2.77, 4.89, 22.22], [1.98, 0.39, 23.16], [0.36, 3.83, 23.16], [6.66, 0.39, 2.61], [5.04, 3.83, 2.61], [8.94, 1.45, 3.54], [7.46, 4.89, 3.55], [5.07, 5.95, 4.32], [6.64, 2.51, 4.32], [7.41, 0.12, 5.17], [8.98, 3.57, 5.17], [6.63, 4.64, 5.99], [5.08, 1.19, 5.99], [7.42, 2.24, 6.84], [8.97, 5.68, 6.84], [5.07, 3.31, 7.66], [6.64, 6.75, 7.66], [7.41, 4.37, 8.51], [8.99, 0.92, 8.51], [5.1, 5.42, 9.29], [6.6, 1.99, 9.28], [7.36, 6.49, 10.22], [9.0, 3.04, 10.2], [6.6, 4.15, 11.06], [5.09, 0.71, 11.01], [7.42, 1.78, 11.66], [8.9, 5.12, 11.62], [6.62, 6.14, 12.88], [5.1, 2.72, 12.88], [8.9, 5.12, 14.14], [7.42, 1.78, 14.1], [5.09, 0.71, 14.76], [6.61, 4.16, 14.71], [7.36, 6.5, 15.55], [9.0, 3.04, 15.57], [5.11, 5.42, 16.48], [6.6, 1.99, 16.48], [8.99, 0.93, 17.26], [7.41, 4.37, 17.26], [6.64, 6.75, 18.1], [5.07, 3.31, 18.1], [7.42, 2.24, 18.93], [8.97, 5.68, 18.92], [6.63, 4.64, 19.78], [5.08, 1.19, 19.78], [8.99, 3.57, 20.6], [7.41, 0.12, 20.6], [6.64, 2.51, 21.45], [5.07, 5.95, 21.45], [8.94, 1.45, 22.22], [7.46, 4.89, 22.22], [6.66, 0.39, 23.16], [5.04, 3.83, 23.16], [0.95, 5.56, 12.88]]}, "run_times": ["search for forms and paths on the learned potential PET-MAD, 14 runs (96 to 121 atoms): 1 to 430 s each on 8 vCPUs (AMD EPYC, AMD EPYC 9755, Intel Xeon).", "search for forms and paths on the learned potential PET-MAD, 2 runs (120 to 121 atoms): 25 to 2,804 s each on 16 vCPUs (AMD EPYC, AMD EPYC 9755).", "r²SCAN relaxations of forms, paths and saddles in the DFT code, 23 runs (96 to 121 atoms): 68 to 4,725 s each on 8 vCPUs (AMD EPYC, Intel Xeon).", "force constants on the learned potential PET-MAD, from which DFT's optimiser starts, 2 runs (120 atoms): 53 to 58 s each on 8 vCPUs (AMD EPYC 9755).", "r²SCAN relaxations of forms, paths and saddles in the DFT code, 2 runs (120 atoms): 13 to 14 s each on one H100.", "r²SCAN single point, with a search for lower electronic states, in the DFT code, 4 runs (97 to 120 atoms): 39 to 50 s each on one H100.", "PBEsol stresses of the perfect crystal, for its lattice, in the DFT code (2 atoms): 13 s on 16 vCPUs (AMD EPYC).", "PBEsol single point, with a search for lower electronic states, in the DFT code, 7 runs (120 to 121 atoms): 25 to 43 s each on one H100.", "RPBE stresses of the perfect crystal, for its lattice, in the DFT code (2 atoms): 13 s on 16 vCPUs (AMD EPYC).", "RPBE single point, with a search for lower electronic states, in the DFT code, 7 runs (120 to 121 atoms): 25 to 35 s each on one H100.", "r²SCAN relaxations of forms, paths and saddles in the DFT code, in which at least one calculation stopped for want of memory: 4,012 s on 8 vCPUs (Intel Xeon).", "r²SCAN relaxations of forms, paths and saddles in the DFT code (121 atoms): 1,202 s on 16 vCPUs (AMD EPYC).", "r²SCAN single point, with a search for lower electronic states, in the DFT code, 8 runs (96 to 121 atoms): 357 to 2,516 s each on 16 vCPUs (AMD EPYC, Intel Xeon).", "PBEsol single point, with a search for lower electronic states, in the DFT code, 4 runs (96 to 97 atoms): 311 to 386 s each on 8 vCPUs (AMD EPYC).", "RPBE single point, with a search for lower electronic states, in the DFT code, 4 runs (96 to 97 atoms): 366 to 413 s each on 8 vCPUs (AMD EPYC).", "r²SCAN single point, with a search for lower electronic states, in the DFT code, 2 runs (97 atoms): 35 to 36 s each on one H200."]}